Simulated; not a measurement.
{"property": "nucleation of a metal on a surface: a small cluster, flat against heaped", "metal": "In", "atoms": 3, "substrate": "bare θ-TaN(0001), ending in Ta", "series": ["In clusters on bare θ-TaN(0001), ending in Ta, by the number of atoms", "Clusters of 3 atoms on bare θ-TaN(0001), ending in Ta, by the metal", "Clusters of 3 In atoms, by the substrate"], "slab": "The slab was cut from the bulk crystal, with 7 atomic layers, and Ta outermost on both sides. The lowest 3 are held at the bulk's places. Its cell has 84 atoms. θ-TaN has the structure of WC, and isn't the usual hexagonal phase, ε. Barrier films are mostly cubic or amorphous.", "method": "Plane-wave PAW DFT, with a dipole correction, a 3×3 k-mesh and 0.15 eV of Gaussian smearing, from which the energies are extrapolated to none. PBEsol (cutoff 510 eV) chose the structures. r²SCAN+rVV10 (510 eV) and RPBE (510 eV) relaxed those again wherever they give a value, with no wider search. All are on r²SCAN+rVV10's lattice. In the DFT code each final energy had a search for lower electronic states with collinear spins, which doesn't try every magnetic order. There is no spin–orbit, zero-point or thermal term, and no vibrations were calculated. The free atom is in each method's lowest state, which needn't be the real atom's.", "search": "The learned potentials PET-MAD-S v1.6.0 and PET-OMat-S v1.0.0 (with D3) and a third one relaxed 370 random, grown and altered starts, and any that split or came within 4.3 Å of its periodic image was dropped. PBEsol at 450 eV on a 2×2 k-mesh shifted off Γ began to relax 15 of their low structures, and went on with 10, of which 3 had the full settings. A potential also chose some of the relaxations' steps, but every structure here ends on DFT's own forces (at most 0.06 eV/Å, or 0.08 in the other relaxed methods).", "definitions": "A cluster is heaped if an atom sits on top of others, or stands over 1.2 Å above one and clearly further from the slab, so an upright one counts. Any other is called flat, and can be tilted, puckered or even three-dimensional. Either may be a saddle. One under which a bond of the slab has parted counts apart, as reacted. Reactions, alloying and defects weren't searched for. But for their difference, the energies are of the lower of flat and heaped, and a positive binding is a gain.", "known_errors": "This method missed our own marks against measurements. In r²SCAN+rVV10, dimers' binding on metals had a median error of 47% (0.09 eV; always guessing the measured median gives 34%), too strong in 6 of 14, with the right sign in 10 of 11 changes over 0.1 eV. Lone atoms' binding, nearly all on metals, had a median error of 26% (0.53 eV; always guessing the measured median gives 15%), too strong in 21 of 26, with the right sign in 48 of 62 changes over 0.1 eV. Whether the flat cluster of six is the lower gave the observed wetting in 50 of 59 pairs, and wrongly said 'wets' in 9 and 'does not wet' in 0, while guessing that metals alone are wetted gets 50. No nitride, silica or passivated face was among these. A search of twice the effort from another seed, on 25 random pairs of this sort, ended over 0.1 eV lower for 8 of 129 structures and as much higher for 1 (by at most 1.2 eV, or 11% of that one's binding against free atoms). It found 6 forms that the first hadn't, and missed 3. With a denser mesh (and a metal one layer thicker) or a wider sheet, the binding per atom of 12 clusters of four against free atoms moved by at most 0.09 eV (2%). Heaped less flat moved by at most 0.11 eV (10% of its mean size), but for one case whose new search missed the lowest heap, by 2.0 eV.", "doubts": ["Some of these results are doubtful; see the notes after them."], "energies_eV": {"binding per atom, against lone adatoms": {"PBEsol": 0.31, "r²SCAN+rVV10": 0.2, "RPBE": 0.18}, "binding of the last atom, against a lone adatom": {"PBEsol": 0.58, "r²SCAN+rVV10": 0.48, "RPBE": 0.38}, "binding per atom, against free atoms": {"PBEsol": 3.64, "r²SCAN+rVV10": 3.68, "RPBE": 2.83}}, "agreement_on_the_sign": {"binding per atom, against lone adatoms": "all 3 methods agree"}, "forms_not_found": {"heaped": "Of the heaped structures that PBEsol followed, 6 became flat."}, "structures_in_PBEsol": {"surface_cell_ang": [[10.15, 0.0], [-5.07, 8.79]], "flat": {"shape": "a line", "raised_atoms": 0, "distances_between_neighbours_ang": [2.94, 2.95], "each_atom's_nearest_in_the_slab_ang": ["Ta 2.87, Ta 2.89, Ta 3.09", "Ta 2.92, Ta 2.92, Ta 3.32", "Ta 2.88, Ta 2.89, Ta 3.09"], "heights_over_the_clean_slab's_highest_atom_but_H_ang": [2.39, 2.49, 2.39], "largest_move_of_a_slab_atom_but_H_ang": 0.03, "bader_charge_e": -0.2, "atoms'_Hirshfeld_moments_muB": [0.0, 0.0, 0.0], "moment_of_the_cell_muB": 0.0, "work_function_eV": 4.55, "binding_within_the_cluster_lifted_off_and_frozen_eV": 3.15, "binding_of_that_frozen_cluster_to_the_slab_eV": 7.76, "distance_to_its_periodic_image_ang": 5.9, "atoms_from_its_middle_ang": ["In 2.50 1.54 -0.03", "In 0.09 -0.15 0.06", "In -2.59 -1.38 -0.03"], "nearest_slab_atoms_ang": ["Ta 4.07 1.80 -2.43", "Ta -3.59 -2.63 -2.42", "Ta -1.00 -1.18 -2.44", "Ta 1.52 0.27 -2.44", "Ta -3.54 0.33 -2.42", "Ta 1.48 3.23 -2.42", "Ta -1.01 1.75 -2.42"]}}, "lone_adatom": {"binding_against_the_free_atom_eV": {"PBEsol": 3.33, "r²SCAN+rVV10": 3.48, "RPBE": 2.65}, "in_PBEsol": {"each_atom's_nearest_in_the_slab_ang": ["Ta 2.93, Ta 2.93, Ta 2.93"], "heights_over_the_clean_slab's_highest_atom_but_H_ang": [2.36], "largest_move_of_a_slab_atom_but_H_ang": 0.03, "bader_charge_e": 0.03, "atoms'_Hirshfeld_moments_muB": [0.0], "moment_of_the_cell_muB": 0.0, "work_function_eV": 4.7}}, "free_atom's_unpaired_electrons": {"PBEsol": 1.0, "r²SCAN+rVV10": 1.0, "RPBE": 1.0}, "clean_slab_in_PBEsol": {"work_function_eV": 5.13}, "other_runs": "Those of the lone adatom, the clean slab and the other references are in this pair's record of two atoms, and each smaller cluster's in its own.", "notes_on_the_results": {"doubts": ["The program questioned the state or energy of the lone adatom in r²SCAN+rVV10 (unconfirmed_state), the flat cluster in r²SCAN+rVV10 (unconfirmed_state) and the clean slab in r²SCAN+rVV10 (lower_energy_magnetic_state, unconfirmed_state).", "The clean slab is magnetic in r²SCAN+rVV10, which may be an artefact, and the energies there include whatever of that magnetism the metal quenches."]}, "run_times": ["relaxations with a learned potential, and not DFT, 3 runs (87 atoms): 1 to 14 s each on one shared H100.", "search for a cluster's structures on the learned potential PET-MAD-S v1.6.0 (87 atoms): 618 s on 8 vCPUs (AMD EPYC).", "search for a cluster's structures on the learned potential PET-OMat-S v1.0.0 (87 atoms): 349 s on 8 vCPUs (AMD EPYC).", "PBEsol points of a first look at a cluster, in the DFT code, 3 runs (87 atoms): 191 to 312 s each on 8 vCPUs (Intel Xeon).", "PBEsol points of a first look at a cluster (first steps chosen on PET-OMat-S v1.0.0, corrected to them), in the DFT code, 7 runs (87 atoms): 79 to 265 s each on 8 vCPUs (AMD EPYC, AMD EPYC 9755, Intel Xeon).", "PBEsol points of a first look at a cluster (first steps chosen on PET-MAD-S v1.6.0, corrected to them), in the DFT code, 5 runs (87 atoms): 155 to 411 s each on 8 vCPUs (AMD EPYC 9755, Intel Xeon).", "PBEsol points that relax a cluster (first steps chosen on PET-OMat-S v1.0.0, corrected to them), in the DFT code, 5 runs (87 atoms): 154 to 567 s each on 8 vCPUs (AMD EPYC, AMD EPYC 9755, Intel Xeon).", "PBEsol points that relax a cluster (first steps chosen on PET-MAD-S v1.6.0, corrected to them), in the DFT code, 3 runs (87 atoms): 166 to 2,103 s each on 8 vCPUs (AMD EPYC, AMD EPYC 9755, Intel Xeon).", "PBEsol points that relax a cluster, with the search for lower states (first steps chosen on PET-MAD-S v1.6.0, corrected to them), in the DFT code (87 atoms): 767 s on 16 vCPUs (AMD EPYC).", "PBEsol points that relax a cluster, with the search for lower states (first steps chosen on PET-OMat-S v1.0.0, corrected to them), in the DFT code (87 atoms): 965 s on 16 vCPUs (AMD EPYC 9755).", "PBEsol points that relax a cluster, with the search for lower states, in the DFT code (87 atoms): 2,573 s on 16 vCPUs (Intel Xeon).", "r²SCAN+rVV10 points that relax a cluster, with the search for lower states (first steps chosen on PET-OMat-S v1.0.0, corrected to them), in the DFT code (87 atoms): 8,282 s on 16 vCPUs (Intel Xeon).", "RPBE points that relax a cluster, with the search for lower states (first steps chosen on PET-OMat-S v1.0.0, corrected to them), in the DFT code (87 atoms): 948 s on 16 vCPUs (AMD EPYC).", "PBEsol single points of a cluster lifted off its slab, with the search for lower states, in the DFT code (3 atoms): 69 s on 8 vCPUs (Intel Xeon)."]}